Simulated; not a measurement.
{"material": "P3m1 CuScS₂(11-20) on P4₂/mnm TiO₂(110)", "family": "junctions of semiconductors and insulators", "design": {"substrate": "TiO2", "film": "CuScS2", "fit": 1}, "method": "One abrupt interface between two stoichiometric slabs in vacuum, at 0 K, with the film strained to the substrate. Indices are on the axes of each space group's standard setting. Each crystal was relaxed beforehand in r²SCAN+rVV10 in VASP. The learned potential PET-MAD ranked its faces and endings, and with D3 chose the arrangement, and but for magnetic metals and some other magnets set the film's thinning and inner displacements and each slab's far face, which DFT holds as they are. r²SCAN+rVV10 in our DFT code (PAW, 480 eV, dipole correction) relaxed up to 6 Å on each side of the interface, and the same atoms of each slab alone, for up to three pairs of endings. The values are those of the pair with the highest work of separation less the cost of its two cuts, which is the potential's less what the bare slabs gain in DFT. Band edges are those of the unstrained bulk crystals in HSE06, plus any spin–orbit shift from r²SCAN in VASP, lined up by the atoms' potentials in each slab's middle, and followed to the interface along any field there.", "check_against_measurements": {"summary": "The valence offsets were compared with published measurements on 103 pairs, whatever face was measured, and the conduction offsets on 40, many of them derived from measured gaps. They were 0.91 and 0.93 eV off (root mean square). Half of the valence offsets were within 0.38 eV, but 19 missed by over 1 eV, and the worst by 3.9 eV. Sorted afterwards, those with a face that is said to be made neutral by a partly filled plane, or with a warning of a field, did no better than predicting no change, and those with a gap of over 6 eV were about 1.2 eV off. The work and the dipole are unchecked. About a fifth of the library was added after this comparison: most of its magnets, ordered alloys and semimetals, every crystal of over 24 atoms, and those with Pr, Nd or a noble gas.", "properties": {"valence offset": {"bar": "missed, with a mean error in a change of 0.92 eV, against a bar of 0.35 and 1.76 for predicting no change", "least_change_taken_as_resolved": "0.95 eV"}, "conduction offset": {"bar": "missed, with a mean error in a change of 0.70 eV, against a bar of 0.35 and 1.42 for predicting no change", "least_change_taken_as_resolved": "0.95 eV"}}}, "warnings": ["Nothing tests how far the two crystals would react in time, or whether this interface could be grown. Other faces, endings or oxygen contents can give very different values."], "caution": "Some of these results are doubtful; see the notes after them.", "substrate": {"formula": "TiO2", "space_group": "P4_2/mnm", "lattice_lengths_A": [4.587, 4.587, 2.957], "face": "(110)", "cells_in_the_ending": 1, "outer_planes_before_relaxing": "O, Ti₂O₂ at 1.3 Å, O at 2.5 Å", "on_the_relaxed_bare_face": "each element's outermost atom lies at a depth of 0.0 Å for O and 1.1 Å for Ti", "hse06_gap_eV": 3.37, "r2scan_rvv10_gap_without_spin_orbit_coupling_eV": 2.21, "spin_orbit_coupling_included": false, "bare_ionisation_energy_eV": 8.07, "bare_electron_affinity_eV": 4.69}, "film": {"formula": "CuScS2", "space_group": "P3m1", "lattice_lengths_A": [3.725, 3.725, 5.982], "face": "(11-20)", "cells_in_the_ending": 1, "outer_planes_before_relaxing": "CuScS₂, CuScS₂ at 1.9 Å", "on_the_relaxed_bare_face": "each element's outermost atom lies at a depth of 0.0 Å for S, 0.5 Å for Sc and 0.6 Å for Cu", "note": "The lattice lengths are the unstrained crystal's, and the bare levels the strained film's.", "hse06_gap_eV": 1.85, "r2scan_rvv10_gap_without_spin_orbit_coupling_eV": 1.05, "spin_orbit_coupling_included": true, "bare_ionisation_energy_eV": 5.46, "bare_electron_affinity_eV": 3.61}, "fit": "1 cell of CuScS₂(11-20) on 2 of TiO₂(110), with [0001] along [001], in 38.4 Å² and 120 atoms; the film is strained by +0.6% and −1.1% in the plane and +0.3% along its normal", "values": {"valence_offset_eV": 2.59, "conduction_offset_eV": 1.07, "work_of_separation_J_per_m2": 1.14, "shortest_distance_across_A": 2.06, "interface_dipole_eV": -0.01, "alignment": "staggered (type II), with the lower conduction edge in TiO₂ and the higher valence edge in CuScS₂"}, "standard_errors": {"valence_offset_eV": 0.2, "conduction_offset_eV": 0.2, "interface_dipole_eV": 0.2}, "definitions": {"valence_offset_eV": "The film's valence edge less the substrate's.", "conduction_offset_eV": "The film's conduction edge less the substrate's.", "work_of_separation_J_per_m2": "The energy to part the interface into two relaxed slabs, with the film still strained.", "shortest_distance_across_A": "The shortest distance between an atom of the substrate and one of the film.", "interface_dipole_eV": "How far joining raises the film's levels against the substrate's, from where a common vacuum level puts them.", "standard_errors": "Rough allowances for tied endings, a field in a slab, charge in r²SCAN's bands or a semimetal's gap on the k-mesh. They aren't statistical, and leave out the method's own error."}, "search": ["the learned potential PET-MAD, with D3's dispersion, relaxed 32 placings, and has a work of separation of 1.40 J/m² for this one", "TiO₂ ends, before relaxing and in one cell of its face, in O, Ti₂O₂ at 1.3 Å, O at 2.5 Å", "CuScS₂ ends, before relaxing and in one cell of its face, in CuScS₂, CuScS₂ at 1.9 Å"], "other_endings": [], "bonding": "shortest distance across 2.06 Å (Sc–O, the film's atom first); contacts within 1.17 times their covalent radii and 0.7 Å of both atoms' shortest: Sc–O 5.2 per nm² at 2.06–2.12 Å, S–Ti 2.6 per nm² at 2.57 Å", "structure": {"cell_A": [[5.915, 0.0, 0.0], [0.0, 6.488, 0.0], [0.0, 0.0, 56.0]], "symbols": "O Ti Ti O O O O Ti Ti O O O O Ti Ti O O O O Ti Ti O O O O Ti Ti O O O O Ti Ti O O O O Ti Ti O O O O Ti Ti O O O O Ti Ti O O O O Ti Ti O O O O Ti Ti O O O O Ti Ti O O O Cu Sc S S Cu Sc S S Cu Sc S S Cu Sc S S Cu Sc S S Cu Sc S S Cu Sc S S Cu Sc S S Cu Sc S S Cu Sc S S Cu Sc S S Cu Sc S S", "substrate_atoms": 72, "positions_from_the_learned_potential_A": [[0.01, 6.48, 7.51], [0.0, 3.24, 8.96], [1.5, 0.0, 8.57], [1.48, 2.03, 8.63], [1.48, 4.46, 8.64], [0.0, 0.0, 10.04], [0.0, 3.24, 10.76], [0.01, 6.49, 11.9], [1.48, 3.24, 12.12], [1.48, 5.19, 12.0], [1.48, 1.3, 12.01], [0.0, 3.24, 13.29], [0.0, 0.0, 14.0], [0.0, 3.24, 15.27], [1.48, 0.0, 15.27], [1.48, 1.97, 15.27], [1.48, 4.51, 15.27], [0.0, 0.0, 16.54], [0.0, 3.24, 17.24], [0.0, 0.0, 18.51], [1.48, 3.24, 18.51], [1.48, 5.22, 18.51], [1.48, 1.27, 18.51], [0.0, 3.24, 19.78], [0.0, 0.0, 20.48], [0.0, 3.26, 21.73], [1.5, 0.02, 21.7], [1.46, 1.97, 21.74], [1.48, 4.53, 21.73], [0.01, 6.45, 23.01], [0.06, 3.31, 23.71], [5.91, 6.42, 24.82], [1.44, 3.25, 25.24], [1.48, 5.25, 25.13], [1.44, 1.26, 25.08], [5.79, 3.11, 26.23], [2.97, 6.48, 7.51], [2.96, 3.24, 8.96], [4.45, 0.0, 8.57], [4.44, 2.03, 8.63], [4.44, 4.46, 8.64], [2.96, 0.0, 10.04], [2.96, 3.24, 10.76], [2.97, 6.49, 11.9], [4.44, 3.24, 12.12], [4.44, 5.19, 12.0], [4.44, 1.3, 12.01], [2.96, 3.24, 13.29], [2.96, 0.0, 14.0], [2.96, 3.24, 15.27], [4.44, 0.0, 15.27], [4.44, 1.97, 15.27], [4.44, 4.51, 15.27], [2.96, 0.0, 16.54], [2.96, 3.24, 17.24], [2.96, 0.0, 18.51], [4.44, 3.24, 18.51], [4.44, 5.22, 18.51], [4.44, 1.27, 18.51], [2.96, 3.24, 19.78], [2.96, 0.0, 20.48], [2.94, 3.27, 21.74], [4.42, 0.02, 21.68], [4.45, 1.96, 21.79], [4.42, 4.52, 21.77], [2.94, 0.01, 23.04], [2.88, 3.23, 23.71], [2.96, 0.09, 24.96], [4.42, 3.26, 24.75], [4.42, 5.26, 25.04], [4.46, 1.26, 24.95], [3.04, 3.32, 26.22], [1.05, 3.68, 47.83], [4.33, 6.35, 48.03], [3.06, 4.32, 48.49], [5.73, 1.89, 48.41], [0.7, 0.96, 46.52], [4.28, 3.12, 46.66], [2.95, 0.96, 46.39], [5.9, 5.21, 46.48], [0.78, 4.12, 44.59], [4.33, 6.31, 44.54], [3.02, 4.15, 44.62], [5.83, 1.99, 44.6], [0.74, 0.9, 42.74], [4.32, 3.06, 42.74], [2.99, 0.9, 42.74], [5.86, 5.23, 42.74], [0.74, 4.15, 40.88], [4.32, 6.31, 40.88], [2.99, 4.15, 40.87], [5.86, 1.99, 40.88], [0.74, 0.9, 39.01], [4.32, 3.06, 39.01], [2.99, 0.9, 39.01], [5.86, 5.23, 39.01], [0.74, 4.15, 37.14], [4.32, 6.31, 37.14], [2.99, 4.15, 37.14], [5.86, 1.99, 37.14], [0.74, 0.9, 35.27], [4.32, 3.06, 35.27], [2.99, 0.9, 35.27], [5.86, 5.23, 35.27], [0.74, 4.15, 33.4], [4.32, 6.31, 33.4], [2.99, 4.15, 33.4], [5.86, 1.99, 33.4], [0.77, 0.9, 31.52], [4.31, 3.07, 31.51], [3.0, 0.91, 31.56], [5.84, 5.24, 31.59], [0.78, 4.22, 29.68], [4.32, 6.3, 29.59], [3.01, 4.12, 29.66], [5.84, 2.05, 29.69], [1.13, 0.59, 28.54], [4.36, 3.1, 27.77], [3.11, 0.75, 27.63], [5.83, 5.33, 27.92]], "relaxed_positions_A": [[0.01, 6.48, 7.51], [0.0, 3.24, 8.96], [1.5, 0.0, 8.57], [1.48, 2.03, 8.63], [1.48, 4.46, 8.64], [0.0, 0.0, 10.04], [0.0, 3.24, 10.76], [0.01, 6.49, 11.9], [1.48, 3.24, 12.12], [1.48, 5.19, 12.0], [1.48, 1.3, 12.01], [0.0, 3.24, 13.29], [0.0, 0.0, 14.0], [0.0, 3.24, 15.27], [1.48, 0.0, 15.27], [1.48, 1.97, 15.27], [1.48, 4.51, 15.27], [0.0, 0.0, 16.54], [0.0, 3.24, 17.24], [0.0, 0.0, 18.51], [1.48, 3.24, 18.51], [1.48, 5.22, 18.51], [1.48, 1.27, 18.51], [0.0, 3.24, 19.78], [0.0, 0.0, 20.48], [-0.01, 3.26, 21.74], [1.46, 0.01, 21.69], [1.46, 1.97, 21.74], [1.49, 4.52, 21.72], [0.02, 6.44, 23.03], [0.07, 3.32, 23.71], [5.93, 6.44, 24.85], [1.47, 3.25, 25.21], [1.51, 5.25, 25.14], [1.44, 1.26, 25.07], [5.79, 3.1, 26.21], [2.97, 6.48, 7.51], [2.96, 3.24, 8.96], [4.45, 0.0, 8.57], [4.44, 2.03, 8.63], [4.44, 4.46, 8.64], [2.96, 0.0, 10.04], [2.96, 3.24, 10.76], [2.97, 6.49, 11.9], [4.44, 3.24, 12.12], [4.44, 5.19, 12.0], [4.44, 1.3, 12.01], [2.96, 3.24, 13.29], [2.96, 0.0, 14.0], [2.96, 3.24, 15.27], [4.44, 0.0, 15.27], [4.44, 1.97, 15.27], [4.44, 4.51, 15.27], [2.96, 0.0, 16.54], [2.96, 3.24, 17.24], [2.96, 0.0, 18.51], [4.44, 3.24, 18.51], [4.44, 5.22, 18.51], [4.44, 1.27, 18.51], [2.96, 3.24, 19.78], [2.96, 0.0, 20.48], [2.92, 3.25, 21.76], [4.37, 0.01, 21.78], [4.45, 1.97, 21.78], [4.42, 4.52, 21.77], [2.95, 0.02, 23.04], [2.89, 3.22, 23.71], [2.97, 0.07, 25.08], [4.44, 3.26, 24.78], [4.42, 5.25, 25.03], [4.49, 1.26, 24.94], [3.05, 3.31, 26.22], [1.06, 3.7, 47.79], [4.34, 6.37, 48.0], [3.07, 4.34, 48.46], [5.74, 1.91, 48.38], [0.71, 0.98, 46.49], [4.29, 3.14, 46.62], [2.96, 0.98, 46.36], [5.91, 5.23, 46.45], [0.79, 4.14, 44.56], [4.34, 6.33, 44.51], [3.03, 4.17, 44.59], [5.84, 2.01, 44.56], [0.75, 0.92, 42.71], [4.33, 3.08, 42.71], [3.0, 0.92, 42.71], [5.87, 5.25, 42.71], [0.75, 4.17, 40.84], [4.33, 6.33, 40.84], [3.0, 4.17, 40.84], [5.87, 2.01, 40.85], [0.75, 0.92, 38.98], [4.33, 3.08, 38.98], [3.0, 0.92, 38.98], [5.87, 5.25, 38.98], [0.75, 4.17, 37.11], [4.33, 6.33, 37.11], [3.0, 4.17, 37.11], [5.87, 2.01, 37.11], [0.75, 0.92, 35.24], [4.33, 3.08, 35.24], [3.0, 0.92, 35.24], [5.87, 5.25, 35.24], [0.75, 4.17, 33.37], [4.33, 6.33, 33.37], [3.0, 4.17, 33.37], [5.87, 2.01, 33.37], [0.76, 0.92, 31.49], [4.33, 3.08, 31.52], [3.0, 0.93, 31.5], [5.87, 5.26, 31.53], [0.78, 4.27, 29.59], [4.35, 6.3, 29.59], [3.02, 4.13, 29.65], [5.87, 2.08, 29.64], [1.13, 0.61, 28.48], [4.38, 3.12, 27.79], [3.11, 0.71, 27.57], [5.82, 5.37, 27.83]], "largest_force_eV_per_A": 0.051}, "notes_on_the_results": {"warnings": ["The slab of TiO₂ carries a field, by which its levels are put 0.26 eV lower at the interface than in its middle. The values are less sure for that.", "In r²SCAN's narrower gaps the two crystals' bands overlap, so charge that passes between them may make the offsets too small."]}, "run_times": ["structure search with the learned potential PET-MAD and D3 (120 atoms): 275 s on 16 vCPUs (AMD EPYC).", "r²SCAN+rVV10 potentials and edges of a bulk crystal in our DFT code, 2 runs (4 to 6 atoms): 4 to 6 s each on 16 vCPUs (AMD EPYC).", "HSE06 band edges of a bulk crystal in our DFT code, 2 runs (4 to 6 atoms): 6 to 11 s each on 16 vCPUs (AMD EPYC, Intel Xeon).", "r²SCAN+rVV10 relaxation of a slab in our DFT code, 3 runs (48 to 120 atoms): 49 to 1,408 s each on 16 vCPUs (AMD EPYC, Intel Xeon).", "r²SCAN+rVV10 single point of a slab in our DFT code, 3 runs (48 to 120 atoms): 27 to 258 s each on 16 vCPUs (AMD EPYC, Intel Xeon)."]}